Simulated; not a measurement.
{"material": "amorphous Ge₂₇Si₈Se₄₇.₅Te₁₇.₆", "family": "chalcogenide glasses", "design": {"Ge": 27, "As": 0, "Sb": 0, "Si": 8, "Ga": 0, "chalcogens": {"Se": 73, "Te": 27}}, "nominal_atomic_percent": {"Ge": 27, "Si": 8, "Se": 47.45, "Te": 17.55}, "method": "One small cell of this glass, which a learned potential quenched from the melt. r²SCAN-D3 in the DFT code relaxed the atoms without spin, in a cell whose volume the potential had set, and HSE06 was run on the result. A gap lies between a cell's highest filled and lowest empty levels at Γ. The gap without tail states leaves about four orbitals per hundred atoms out of each band. The formation energy is from the elements' crystals, with no correction. The quench is many orders of magnitude faster than any real melt's, and the glass has no hydrogen or pores, so a deposited film may be denser or lighter. This composition may crystallise or unmix when it is really melted. In tests r²SCAN-D3 lowered the potential's resting cells by 20 to 75 meV/atom, so the potential's structures are approximate.", "check_against_measurements": "None of these values has been checked against measurements.", "atoms_in_the_cell": {"Ge": 21, "Se": 38, "Si": 7, "Te": 14}, "shows_crystalline_order": false, "formation_energy_ev_per_atom": -0.168, "r2scan_gap_ev": 0.628, "r2scan_gap_without_tail_states_ev": 1.41, "hse06_gap_ev": 0.995, "hse06_gap_without_tail_states_ev": 1.894, "relaxation": {"converged": true, "steps": 20, "energy_change_ev": -2.532, "largest_force_left_ev_per_angstrom": 0.04}, "structure_from_the_learned_potential": {"cubic_cell_side_angstrom": 13.677, "positions_angstrom": {"Ge": [[4.234, 6.25, 11.492], [2.52, 9.141, 13.375], [3.349, 4.714, 1.289], [8.002, 6.74, 7.033], [2.444, 3.006, 4.528], [8.203, 10.278, 7.283], [13.014, 4.639, 4.423], [1.451, 10.828, 10.612], [4.509, 5.667, 7.399], [13.371, 3.789, 11.38], [4.563, 2.493, 12.308], [2.161, 12.528, 4.652], [1.219, 6.694, 5.989], [0.241, 7.131, 9.578], [4.758, 10.094, 12.455], [9.558, 5.907, 0.86], [6.399, 10.834, 10.427], [1.381, 0.755, 11.409], [1.298, 10.204, 7.261], [8.011, 1.225, 12.406], [8.381, 13.046, 4.965]], "Se": [[6.667, 13.293, 10.095], [7.569, 3.878, 3.188], [8.615, 10.017, 11.026], [2.438, 9.1, 2.104], [0.208, 11.415, 5.316], [9.082, 2.35, 0.747], [5.922, 7.956, 12.967], [5.773, 0.896, 13.481], [13.533, 11.349, 8.971], [9.545, 8.363, 7.732], [0.637, 10.537, 12.814], [5.322, 4.569, 13.241], [8.785, 12.713, 13.331], [0.633, 4.487, 6.627], [9.181, 4.743, 6.502], [11.79, 2.208, 12.519], [10.483, 6.049, 3.269], [9.7, 11.878, 8.282], [11.691, 4.902, 9.866], [0.599, 6.63, 3.717], [13.355, 8.122, 7.189], [9.576, 1.776, 9.023], [11.866, 5.943, 13.502], [5.986, 10.214, 8.106], [8.783, 6.33, 11.343], [2.277, 2.294, 13.007], [7.268, 0.071, 2.976], [12.032, 8.398, 10.671], [3.472, 7.445, 6.205], [6.349, 6.418, 8.713], [2.109, 12.88, 2.289], [8.237, 10.686, 4.936], [7.197, 7.222, 4.85], [4.257, 2.557, 2.777], [4.068, 11.095, 4.682], [4.628, 6.16, 2.86], [7.02, 0.39, 6.636], [5.209, 3.796, 6.058]], "Si": [[8.134, 8.276, 12.38], [3.514, 11.073, 2.457], [8.617, 5.48, 4.419], [5.397, 4.266, 3.806], [9.04, 0.24, 1.538], [8.276, 13.637, 8.499], [11.103, 6.467, 11.433]], "Te": [[0.324, 2.653, 2.974], [4.812, 2.514, 9.711], [2.614, 0.869, 6.151], [1.934, 6.584, 12.932], [2.692, 8.692, 9.807], [11.258, 13.198, 2.533], [3.213, 12.733, 10.68], [10.767, 0.373, 5.072], [2.957, 4.574, 9.308], [9.256, 8.6, 0.885], [5.567, 11.267, 1.02], [12.925, 13.624, 12.689], [11.826, 0.494, 8.767], [0.472, 2.038, 9.251]]}}, "structure_relaxed_by_dft": {"cubic_cell_side_angstrom": 13.677, "positions_angstrom": {"Ge": [[4.429, 6.365, 11.418], [2.568, 9.234, 13.449], [3.501, 4.674, 1.201], [7.919, 6.703, 6.944], [2.314, 3.312, 4.322], [8.042, 10.29, 7.345], [12.938, 4.944, 3.841], [1.38, 10.792, 10.639], [4.366, 5.514, 7.223], [12.89, 3.763, 12.214], [4.598, 2.532, 12.099], [2.055, 12.744, 4.462], [0.879, 6.821, 5.745], [0.348, 7.182, 9.285], [4.817, 10.236, 12.646], [9.634, 5.788, 0.826], [6.396, 10.888, 10.591], [1.28, 0.744, 11.76], [1.442, 10.422, 7.015], [7.812, 1.018, 12.295], [8.393, 13.101, 5.066]], "Se": [[6.843, 13.345, 10.29], [7.689, 3.751, 3.154], [8.565, 10.092, 11.174], [2.774, 9.272, 2.127], [0.287, 11.262, 5.001], [10.179, 2.236, 1.166], [5.908, 8.018, 12.954], [5.52, 0.74, 13.287], [13.51, 11.301, 8.94], [9.321, 8.351, 7.847], [0.56, 10.416, 12.873], [5.448, 4.562, 13.02], [8.935, 12.703, 13.384], [13.408, 4.794, 6.212], [9.168, 4.707, 6.608], [11.246, 1.658, 12.787], [10.685, 5.999, 3.384], [9.643, 11.77, 8.29], [11.689, 4.582, 10.209], [0.489, 6.949, 3.417], [13.427, 8.469, 7.066], [9.72, 1.676, 9.085], [12.01, 5.911, 13.523], [5.846, 10.379, 8.303], [8.865, 6.344, 11.492], [2.299, 2.666, 12.75], [7.49, 0.144, 2.968], [12.126, 8.291, 10.519], [3.199, 7.285, 6.176], [6.11, 6.557, 8.465], [2.205, 13.037, 2.085], [7.979, 10.732, 5.012], [7.411, 7.146, 4.672], [4.249, 2.492, 2.768], [4.173, 11.55, 4.633], [4.72, 6.124, 2.808], [7.021, 0.424, 6.744], [5.347, 3.78, 5.954]], "Si": [[8.182, 8.3, 12.513], [3.712, 11.339, 2.416], [8.73, 5.29, 4.45], [5.458, 4.201, 3.691], [9.377, 0.068, 1.639], [8.384, 13.646, 8.52], [11.21, 6.428, 11.403]], "Te": [[0.154, 2.954, 2.534], [4.689, 2.349, 9.493], [1.949, 1.166, 5.901], [2.189, 6.711, 12.995], [2.643, 8.753, 9.747], [11.197, 12.446, 2.798], [3.122, 12.673, 11.096], [10.86, 0.215, 5.077], [2.871, 4.405, 9.07], [9.408, 8.515, 0.97], [5.851, 11.407, 1.08], [13.063, 13.47, 13.305], [11.923, 0.025, 9.226], [0.27, 1.803, 9.598]]}}, "run_times": ["a learned potential's quench at 0.5 K/ps in LAMMPS, 4 melts to a run, 4 runs (399 to 400 atoms): 8,101 to 8,248 s each on 4 vCPUs (AMD EPYC).", "a learned potential's quench of 6 small cells in LAMMPS (80 atoms): 302 s on 4 vCPUs (AMD EPYC).", "r²SCAN-D3 relaxation, 6 runs (78 to 81 atoms): 128 to 347 s each on 16 vCPUs (AMD EPYC).", "r²SCAN-D3 single point, 6 runs (78 to 81 atoms): 11 to 19 s each on 16 vCPUs (AMD EPYC).", "HSE06 single point, 6 runs (78 to 81 atoms): 29 to 79 s each on 16 vCPUs (AMD EPYC, Intel Xeon)."]}